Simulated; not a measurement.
{"series": "Adsorption of HBr on H-ended Si, beyond DFT", "what_changes": "the face", "about": "These values are gathered from the members' own records, and the series may have further members that aren't given here. A pair of members is compared in the methods that have both. The methods disagree on it if two put it in opposite orders, each by more than any stated margin, and it's otherwise too close to tell if one is within that margin. Signs are counted likewise. A percentage is null where the mean size is within the margin. Agreement between methods doesn't show that they're right.", "quantities": [{"quantity": "adsorption energy, in eV", "methods_and_checks": ["Plane-wave PAW DFT, with one adsorbate in a periodic slab's cell. A learned potential proposed the poses, r²SCAN+rVV10 relaxed the best, and the other functionals took its lowest structure, which they relaxed again on metals and left as it was elsewhere, so another form may be lower in them. Each value is for the lowest structure found in which the adsorbate stays whole, counted from the clean slab and the free adsorbate, and is negative for binding. A member that reacted in every start, or in effect in its lowest structure, is missing. Reactions weren't searched for and no barrier was calculated, so a member with no remark on a lower product may be only metastable too. Members can also differ in their cell, as each one's coverage shows, and unlike surfaces in their slab's thickness and in how fully they're ended. The methods beyond DFT are single points on r²SCAN+rVV10's structures. The RPA takes the whole slab and PBEsol's orbitals, and rSE adds renormalised single excitations. A CCSD(T)-corrected value is RPA+rSE's on the slab, or failing that r²SCAN+rVV10's, plus CCSD(T)'s difference from it on a capped cluster."], "members": [{"member": "Si(100)-(2×1), with one H on each dimer atom", "note": "0.8 per nm²; no bond to the surface; in r²SCAN+rVV10 its class is unchecked against measurements; in CCSD(T) its class is unchecked against measurements", "CCSD(T)-corrected": -0.18, "RPA+rSE": -0.17, "RPA": -0.11, "r²SCAN+rVV10": -0.17, "rev-vdW-DF2": -0.17, "RPBE-D3": -0.17, "HSE06-D3": -0.26, "ωB97M-V": -0.19}, {"member": "Si(111), with one H on each top Si atom", "note": "0.9 per nm²; no bond to the surface; in r²SCAN+rVV10 its class is unchecked against measurements; in CCSD(T) its class is unchecked against measurements", "CCSD(T)-corrected": -0.13, "RPA+rSE": -0.12, "RPA": -0.08, "r²SCAN+rVV10": -0.13, "rev-vdW-DF2": -0.14, "RPBE-D3": -0.15, "HSE06-D3": -0.2, "ωB97M-V": -0.13}], "agreement": {"margin": 0.05, "all methods": {"on_each_member's_sign": {"agree": 2, "disagree": 0}, "on_each_pair's_order": {"agree": 0, "disagree": 0, "too_close_to_tell": 1}}, "RPA+rSE against CCSD(T)-corrected": {"on_each_member's_sign": {"agree": 2, "disagree": 0}, "on_each_pair's_order": {"agree": 0, "disagree": 0, "too_close_to_tell": 1}, "mean_difference": 0.01, "mean_absolute_difference_as_percent_of_the_mean_size": 6.5, "mean_absolute_difference_in_changes_between_members_as_percent_of_their_mean_size": null}, "RPA against CCSD(T)-corrected": {"on_each_member's_sign": {"agree": 2, "disagree": 0}, "on_each_pair's_order": {"agree": 0, "disagree": 0, "too_close_to_tell": 1}, "mean_difference": 0.06, "mean_absolute_difference_as_percent_of_the_mean_size": 38.7, "mean_absolute_difference_in_changes_between_members_as_percent_of_their_mean_size": null}, "r²SCAN+rVV10 against CCSD(T)-corrected": {"on_each_member's_sign": {"agree": 2, "disagree": 0}, "on_each_pair's_order": {"agree": 0, "disagree": 0, "too_close_to_tell": 1}, "mean_difference": 0.005, "mean_absolute_difference_as_percent_of_the_mean_size": 3.2, "mean_absolute_difference_in_changes_between_members_as_percent_of_their_mean_size": null}, "rev-vdW-DF2 against CCSD(T)-corrected": {"on_each_member's_sign": {"agree": 2, "disagree": 0}, "on_each_pair's_order": {"agree": 0, "disagree": 0, "too_close_to_tell": 1}, "mean_difference": 0.0, "mean_absolute_difference_as_percent_of_the_mean_size": 6.5, "mean_absolute_difference_in_changes_between_members_as_percent_of_their_mean_size": null}, "RPBE-D3 against CCSD(T)-corrected": {"on_each_member's_sign": {"agree": 2, "disagree": 0}, "on_each_pair's_order": {"agree": 0, "disagree": 0, "too_close_to_tell": 1}, "mean_difference": -0.005, "mean_absolute_difference_as_percent_of_the_mean_size": 9.7, "mean_absolute_difference_in_changes_between_members_as_percent_of_their_mean_size": null}, "HSE06-D3 against CCSD(T)-corrected": {"on_each_member's_sign": {"agree": 2, "disagree": 0}, "on_each_pair's_order": {"agree": 0, "disagree": 0, "too_close_to_tell": 1}, "mean_difference": -0.075, "mean_absolute_difference_as_percent_of_the_mean_size": 48.4, "mean_absolute_difference_in_changes_between_members_as_percent_of_their_mean_size": null}, "ωB97M-V against CCSD(T)-corrected": {"on_each_member's_sign": {"agree": 2, "disagree": 0}, "on_each_pair's_order": {"agree": 0, "disagree": 0, "too_close_to_tell": 1}, "mean_difference": -0.005, "mean_absolute_difference_as_percent_of_the_mean_size": 3.2, "mean_absolute_difference_in_changes_between_members_as_percent_of_their_mean_size": null}}}]}